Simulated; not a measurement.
{"formula": "YV2Ir2", "space_group": "I4/mmm", "property": "orbital make-up of the electronic states", "method": {"name": "r²SCAN, with Löwdin's projections of the states", "program": "our DFT code", "known_error": "In our tests on 61 crystals, our DFT code and VASP agreed within 0.05 eV on a centre and 1 point on a share nine times in ten, but another choice of orbitals often changes a share by 10 to 60% of itself, and typically moves a centre by 0.1 eV, or by 0.3 for an early metal's d and 0.7 for a metal's p."}, "notes": ["Our DFT code projects the states on free atoms' orbitals, made orthogonal by Löwdin's method, and our own script averages over energy, so counts and shares are approximate.", "A shell's centre is the mean energy of the middle 80% of its filled states, over all its element's atoms, and its marks are the means around their 10% and 90% points. Its count includes its share of the bonds, so a formally empty shell has one too.", "Energies are from the Fermi level, and states are counted down to −12 eV, or −17 for Y 4d and V 3d. A shell may have gaps between its marks, so its centre is a mean and needn't be a level. Weight in a distant band can pull a mark far out, and the centre too.", "Densities of states are of both spins, and are converged to about 5%, except beside narrow peaks and in dips. Those at the Fermi level are averaged over about 0.1 eV, so beside a steep edge they take in its tail.", "The rest of the states lies in shells that aren't named, such as most elements' outer s, or in no orbital, as between the atoms. Most metals' empty p shells aren't projected on, so their neighbours' counts and shares take in part of that weight.", "The d shell of Y is wide enough to take in part of the neighbours' states, so its weight in the filled states and at the Fermi level can be too high.", "These states are calculated without spin–orbit coupling, which would split Ir 5d."], "caution": "The crystal's structure or ground state is in some doubt; see the notes after the results.", "values": {"filled_shells": {"Y 4d": {"electrons_per_atom": 2.0, "centre_eV": -2.53, "lower_mark_eV": -5.1, "upper_mark_eV": -0.3}, "V 3d": {"electrons_per_atom": 3.9, "centre_eV": -2.42, "lower_mark_eV": -4.6, "upper_mark_eV": -0.4}, "Ir 5d": {"electrons_per_atom": 7.9, "centre_eV": -3.8, "lower_mark_eV": -4.9, "upper_mark_eV": -2.2}}, "states_at_the_fermi_level_per_eV_per_atom": 0.5, "mean_states_per_eV_per_atom_in_ranges_from_the_fermi_level": {"−1.5 to 0 eV": 0.73, "−0.3 to 0 eV": 0.61, "0 to 0.3 eV": 0.61, "0 to 1.5 eV": 1.2}, "shares_at_the_fermi_level_percent": {"V 3d": 48, "Y 4d": 23, "Ir 5d": 11, "the rest": 18}, "states_at_the_fermi_level_per_eV_per_atom_of_its_element": {"Y 4d": 0.57, "V 3d": 0.61, "Ir 5d": 0.14}}, "structure": {"cell": {"a": 4.192, "c": 10.237}, "sites": [["Y", "2a", 0, 0, 0], ["V", "4d", 0, 0.5, 0.25], ["Ir", "4e", 0, 0, 0.3729]], "relaxed_in": "r²SCAN", "starting_structure": "a guess, made by putting other elements into a known structure and scaling its cell"}, "ground_state": {"method": "r²SCAN", "program": "our DFT code", "energy_above_hull_meV_per_atom": 89, "magnetic_order": "antiferromagnetic"}, "notes_on_the_results": {"notes": ["Within 1.5 eV of the Fermi level the density of states, per eV and atom and averaged over about 0.1 eV, is highest (2.00) at +1.15 eV. Within 1.5 eV of the Fermi level it is lowest (0.50) at the Fermi level.", "The remaining notes are on the crystal's structure and ground state.", "Only some starts reach its moments, and DFT often gives such a metal moments that the real one lacks, so this one's may not be real."]}, "run_times": {"this_property": ["Our DFT code, r²SCAN single point with density of states (10 atoms, 324 k-points, 1,792-point k-mesh for the density of states, spin-polarised): 55 s on 16 vCPUs (AMD EPYC)."]}}